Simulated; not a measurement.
{"formula": "Pt2TiAl", "space_group": "Pmmn", "property": "plasma frequency and Fermi velocity", "method": {"name": "r²SCAN", "program": "The DFT code and BoltzTraP2 26.3.1", "known_error": "In our tests on 28 metals, its plasma frequencies missed the measured ones by 13% in the median and were mostly too high, most of all in the magnets Fe and FeSn, at 1.7 and 2.6 times the measured."}, "notes": ["BoltzTraP2 interpolated the bands from 288 irreducible k-points. The sums over the Fermi surface are at 300 K, without spin–orbit coupling. The plasma frequency is Drude's, unscreened. All electrons are taken to have one mean free path λ, which isn't calculated. Correlations that make electrons heavier are left out."], "caution": "The crystal's structure or ground state is in some doubt; see the notes after the results.", "values": {"plasma_frequency_eV": 3.69, "rms_fermi_velocity_1e5_m_per_s": 3.6, "resistivity_times_mean_free_path_1e-16_ohm_m2": 14.2, "lowest_plasma_frequency_eV": 2.83, "highest_plasma_frequency_eV": 4.38, "resistivity_times_mean_free_path_along_best_axis_1e-16_ohm_m2": 10.7, "resistivity_times_mean_free_path_along_worst_axis_1e-16_ohm_m2": 22.2}, "structure": {"origin_choice": 2, "cell": {"a": 4.578, "b": 5.56, "c": 4.706}, "sites": [["Pt", "4e", 0.25, 0.5006, 0.1971], ["Ti", "2a", 0.25, 0.25, 0.6931], ["Al", "2b", 0.25, 0.75, 0.711]], "relaxed_in": "r²SCAN", "starting_structure": "a guess, made by putting other elements into another crystal's structure, and relaxing or resizing it with learned potentials"}, "ground_state": {"method": "r²SCAN", "program": "dft", "energy_above_hull_meV_per_atom": 4, "magnetic_order": "none"}, "notes_on_the_results": {"notes": ["The plasma frequency is 4.38 eV along a, 3.67 along c and 2.83 along b, with a root mean square of 3.69. On their own k-mesh, these sums have 0.60 states per eV and atom at the Fermi level.", "The resistivity times λ is 10.7 × 10⁻¹⁶ Ω m² along a, 13.7 along c and 22.2 along b, with a harmonic mean of 14.2.", "The remaining notes are on the crystal's structure and ground state.", "Learned potentials relaxed some other structures of this formula and put them higher, and DFT didn't calculate them, so one may still be lower."]}, "run_times": {"this_property": ["r²SCAN single point with band energies (8 atoms, 360 k-points, bands at 112 k-points): 18 s on 4 vCPUs (AMD EPYC).", "r²SCAN single point with band energies, 2 runs (8 atoms, 360 k-points): 9 s (bands at 288 k-points) and 10 s (bands at 320 k-points) on 16 vCPUs (AMD EPYC).", "BoltzTraP2, band interpolation and Boltzmann transport, 2 runs (8 atoms, 6 bands): 3 s (112 irreducible k-points) and 4 s (288 irreducible k-points) on 4 vCPUs (Intel Xeon).", "Together these used 6.7 vCPU-minutes."]}}